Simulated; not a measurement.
{"reaction": "MoCl3F3 + HCl → MoCl4F2 + HF", "what": "Protolysis in the gas: the Cl of HCl takes the place of F on Mo, and that leaves with its H.", "about": "One reaction of two uncharged molecules in the gas. The first is a precursor for atomic layer or chemical vapour deposition, a fragment of one or the product of its earlier exchanges, and the other a co-reactant, etchant, by-product or radical that it may meet. Such reactions run where doses overlap, and are only analogues of those on a surface. The reaction was listed by rule, so the same pair may react faster in another way, and its molecules may never have been made. Each is taken as a monomer, though some, such as BH3 and many of Al's, dimerise. Formulas show which atoms are joined, and no multiple bonds.", "method": {"program": "PySCF 2.15.1, in Gaussian basis sets with density fitting. Elements beyond Kr have scalar-relativistic core potentials, and lighter ones no relativity.", "search": "The learned potential OrbMol-v2 searched each molecule's shapes, conformers and spins. It sought the path from random guesses with the bonds half made, and by drawing the free molecules together, and followed each saddle down on both sides. Isomers of one complex are taken to interconvert freely.", "structures": "The lowest few forms of each molecule and the lowest path's saddles were relaxed in ωB97X-D3(BJ), in def2-TZVP with def2-SVP on C and H. So were that path's intermediates, and the reactants' complex and the deepest one where the potential binds them by over 34 kJ/mol, in one whole spin. That functional also gave the harmonic vibrations (by finite differences), the dipoles, the Mayer bond orders and the Hirshfeld charges, whose free atoms are spherical, spin-restricted Hartree–Fock ones.", "energies": "Single points on those structures in def2-TZVPD, with no counterpoise correction. ωB97M-V is the main method, and each molecule has the spin that is lowest in it. Open shells are unrestricted, and so is a singlet saddle, pair's complex or molecule with a partly filled d shell, where ωB97X-D3(BJ) finds that lower. Those states were tested for stability only in that functional, from which the others start. The d⁰ molecules of Cr, Ru and Os were tested too, unless a doubt says otherwise, but are taken as open shells only where all four functionals prefer that by 8 kJ/mol or more, since exact exchange favours it. Other singlet molecules are restricted and untested. r²SCAN has no exact exchange, and usually puts barriers too low. Spin–orbit coupling is left out, but for the levels of free O, OH and halogen atoms, which are from separate first-order PBE0 runs in our DFT code.", "CCSD(T)": "On restricted Hartree–Fock orbitals with a frozen core, in def2-TZVPP, plus MP2's change on going to def2-QZVPP. It isn't extrapolated to a complete basis. Transition metals' outer s and p shells, and the d shells of Ga to Br and In to I, are correlated in these valence bases with no counterpoise correction, which overbinds their saddles and complexes (by up to 26 kJ/mol, or 39%, in a few tests in MP2).", "thermal_terms": "Ideal gases at 1 bar, of rigid rotors with unscaled harmonic vibrations, each in one conformer. The entropy of modes under about 100 cm⁻¹ is damped by Grimme's formula. All the methods share these terms.", "rates": "Transition-state theory from the free reactants over each saddle, with Eckart's tunnelling. That is in series with their meeting, as hard spheres 5 Å across, and with the products' parting, by detailed balance with such a meeting (or for a single product, with its falling apart at kT/h). They're forward rates, in the limit of high pressure, with any complex in a steady state. An error of 10 kJ/mol changes one eightfold at 300 °C. The shared entropies' error can be tenfold too, and isn't in the spread."}, "known_errors": ["Against measurements on small molecules, ωB97M-V missed three of our five marks. Its reaction enthalpies are off by 7 kJ/mol on average (8%) in 27 cases with no transition metal, which passed, and by 20 (24%) in 14 with one, which missed. Its 16 rates of abstraction are off threefold on average, which passed. Its 12 other rates are off twentyfold, and their changes between like cases by 106%, which missed. The worst are its only two of transition metals: Ti(NMe2)4 with NH3 is ten million times too slow, for no known reason, and Fe(CO)4 with H2, which changes spin, 20,000 times too fast. Its 20 activation energies are off by 7 kJ/mol (42%), which missed. In that order CCSD(T), which lacks that Ti case, is off by 6%, 16%, elevenfold, eightfold and 21%. Four more cases have no calculated rate. Nearly all the rates are of silanes and germanes, and none is of Mo, W, Ru, Rh or Ir, nor of an exchange between centres, a silylation, an addition to an oxo or a transfer of O.", "In 47 random cases with a rate, most of them small, a separate search from other random starts gave one over ten times higher in 1 (2%), by 300,000 times, and over ten times lower in 2.", "DFT refines only the potential's lowest saddle for a stage, unless that fails. "], "molecules": {"MoCl3F3": {"spin": "singlet", "reacting_bonds": ["Mo–F 1.84 Å, order 0.95"], "charges_e": ["Mo +0.92"], "dipole_D": 0.94, "symmetry_number": 2}, "HCl": {"spin": "singlet", "reacting_bonds": ["H–Cl 1.28 Å, order 0.99"], "dipole_D": 1.26, "symmetry_number": 1}, "MoCl4F2": {"spin": "singlet", "reacting_bonds": ["Mo–Cl 2.26 Å, order 1.16"], "charges_e": ["Mo +0.85"], "dipole_D": 0.0, "symmetry_number": 8}, "HF": {"spin": "singlet", "reacting_bonds": ["H–F 0.93 Å, order 0.97"], "dipole_D": 1.9, "symmetry_number": 1}}, "reaction_enthalpy_at_298_K_kJ_mol": {"ωB97M-V": 26.2, "PW6B95-D3(BJ)": 13.0, "PBE0-D3(BJ)": 12.5, "r²SCAN-D4": 24.2, "CCSD(T)": 12.8, "range": "13.7 kJ/mol, 77% of their mean size", "signs": "agree"}, "of_which_zero_point_kJ_mol": 3.6, "reaction_entropy_at_298_K_J_mol_K": -13.7, "ωB97M-V_reaction_free_energy_at_1_bar_kJ_mol": {"100 °C": 31.5, "200 °C": 33.1, "300 °C": 34.6, "400 °C": 36.2}, "paths": [{"whole_spin": "singlet", "tries": 192, "path": "The lowest found. A lower one may exist.", "stages": [{"saddle_between": "the reactants' complex and the products' complex, by descents in DFT", "imaginary_mode_cm-1": "486i", "enthalpy_over_the_free_reactants_at_298_K_kJ_mol": {"ωB97M-V": 74.8, "PW6B95-D3(BJ)": 71.9, "PBE0-D3(BJ)": 72.2, "r²SCAN-D4": 68.9, "CCSD(T)": 76.8, "range": "7.9 kJ/mol, 11% of their mean size", "signs": "agree"}, "of_which_zero_point_kJ_mol": 2.2, "entropy_at_298_K_J_mol_K": -155.9, "parting": ["Mo–F 2.10 Å, order 0.50", "H–Cl 1.45 Å, order 0.60"], "forming": ["Mo–Cl 2.78 Å, order 0.57", "H–F 1.23 Å, order 0.33"], "charge_on_the_first_reactants_atoms_e": 0.04, "structure_Å": "Mo 0.00 0.00 0.00; Cl -0.04 -2.09 0.89; Cl -1.92 0.02 -1.13; Cl 1.86 0.80 0.91; F 0.87 -1.01 -1.25; F 0.58 1.28 -1.57; F -0.90 0.24 1.57; Cl -0.65 2.70 0.18; H 0.07 2.24 -0.99"}]}], "rates": {"°C": [100, 200, 300, 400], "log10_rate_constant_cm3_per_molecule_and_s": {"ωB97M-V": [-24.9, -22.6, -21.0, -19.8], "PW6B95-D3(BJ)": [-24.5, -22.2, -20.7, -19.6], "PBE0-D3(BJ)": [-24.6, -22.3, -20.7, -19.6], "r²SCAN-D4": [-24.1, -21.9, -20.4, -19.4], "CCSD(T)": [-25.2, -22.8, -21.1, -20.0], "range": [1.1, 0.9, 0.7, 0.6]}, "ωB97M-V_log10_chance_per_collision": [-15.5, -13.2, -11.6, -10.5], "ωB97M-V_limited_at_300_°C_by": "a saddle", "ωB97M-V_tunnelling_factor_at_the_highest_saddle": [1.2, 1.1, 1.1, 1.1]}, "run_times": ["search over shapes, conformers and spins, with the learned potential OrbMol-v2, 4 runs (2 to 7 atoms): 10 to 30 s each on 4 vCPUs (AMD EPYC, Intel Xeon).", "ωB97X-D3(BJ) relaxations and vibrations, and single points in four functionals, in PySCF, 2 runs (7 atoms): 548 to 1,165 s each on 8 vCPUs (AMD EPYC).", "ωB97X-D3(BJ) relaxations and vibrations, and single points in four functionals, in PySCF, 2 runs (2 atoms): 8 to 10 s each on 4 vCPUs (AMD EPYC).", "search for a reaction's path, with the learned potential OrbMol-v2, 2 runs (9 atoms): 180 to 252 s each on 16 vCPUs (AMD EPYC).", "ωB97X-D3(BJ) saddle search and vibrations, and single points in four functionals, in PySCF (9 atoms): 3,356 s on 8 vCPUs (AMD EPYC).", "CCSD(T) in a triple-zeta basis, and MP2 in that and a quadruple-zeta one, in PySCF, 3 runs (7 to 9 atoms): 620 to 2,092 s each on 16 vCPUs (AMD EPYC).", "CCSD(T) in a triple-zeta basis, and MP2 in that and a quadruple-zeta one, in PySCF, 2 runs (2 atoms): 4 s each on 4 vCPUs (AMD EPYC)."]}